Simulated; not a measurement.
{"series": "Selective deposition: Ru(chd)(CO)₃ [tricarbonyl(1,3-cyclohexadiene)ruthenium] on a layer of each inhibitor on bare Cu(111)", "what_changes": "the inhibitor", "about": "These values are gathered from the members' own records, and the series may have further members that aren't given here. A pair of members is compared in the methods that have both. The methods disagree on it if two put it in opposite orders, each by more than any stated margin, and it's otherwise too close to tell if one is within that margin. Signs are counted likewise. A percentage is null where the mean size is within the margin. Agreement between methods doesn't show that they're right.", "quantities": [{"quantity": "the whole precursor's adsorption energy on the full layer, in eV", "methods_and_checks": ["Plane-wave PAW DFT on slabs in the DFT code. Learned potentials proposed the structures, r²SCAN+rVV10 converged them, and any other method is a single point on those. Energies have no zero-point terms. Each member has the fastest of its searched reactions, by transition-state theory at 250 °C and 10 Pa, so the sort can change along the series. A product can fall back until its by-product leaves, or until a further step uses it up, which is assumed to take a second. An H atom that splits off an arriving molecule on a metal is assumed not to return. The layer is one packing in a small periodic cell, on an ideal slab, and a missing molecule repeats in every cell. A real layer has a range of gaps, and boundaries and dirt, and can spread aside to make room. A co-reactant can also change it, as by hydrolysing a silane's remaining ligands. So these numbers don't say whether a real film grows. No barrier in a layer has been checked against a measurement. Forty cases on layers were searched again, from another seed and with twice the effort. In r²SCAN+rVV10, 76 bound states moved by 0.06 eV on average (5% of the binding), and three were lower by 0.2 to 0.9 eV. 126 reactions' tops moved by 0.15 eV (13% of their mean distance from the gas's level): 12 were lower by 0.2 to 1.3 eV, and 14 higher by 0.2 to 1.0. So the fastest rate at 250 °C moved over a hundredfold on 17 of 75 faces. Both searches share their potentials and their rules for sites, and can miss the same path. These are calculated steps on ideal slabs, and no forecast of whether or where a film grows, even where the methods agree. A rule that we built on such steps called 22 of 50 published cases of selective deposition rightly (44%), where always saying “no selectivity” gets 25."], "members": [{"member": "AcOH [acetic acid]", "r²SCAN+rVV10": -0.41, "rev-vdW-DF2": -0.33, "optB88-vdW": -0.51}]}, {"quantity": "the energy of the fastest reaction's top on the full layer, from the reactants, in eV"}, {"quantity": "the whole precursor's adsorption energy on the layer with one molecule missing, in eV", "methods_and_checks": ["Plane-wave PAW DFT on slabs in the DFT code. Learned potentials proposed the structures, r²SCAN+rVV10 converged them, and any other method is a single point on those. Energies have no zero-point terms. Each member has the fastest of its searched reactions, by transition-state theory at 250 °C and 10 Pa, so the sort can change along the series. A product can fall back until its by-product leaves, or until a further step uses it up, which is assumed to take a second. An H atom that splits off an arriving molecule on a metal is assumed not to return. The layer is one packing in a small periodic cell, on an ideal slab, and a missing molecule repeats in every cell. A real layer has a range of gaps, and boundaries and dirt, and can spread aside to make room. A co-reactant can also change it, as by hydrolysing a silane's remaining ligands. So these numbers don't say whether a real film grows. No barrier in a layer has been checked against a measurement. Forty cases on layers were searched again, from another seed and with twice the effort. In r²SCAN+rVV10, 76 bound states moved by 0.06 eV on average (5% of the binding), and three were lower by 0.2 to 0.9 eV. 126 reactions' tops moved by 0.15 eV (13% of their mean distance from the gas's level): 12 were lower by 0.2 to 1.3 eV, and 14 higher by 0.2 to 1.0. So the fastest rate at 250 °C moved over a hundredfold on 17 of 75 faces. Both searches share their potentials and their rules for sites, and can miss the same path. These are calculated steps on ideal slabs, and no forecast of whether or where a film grows, even where the methods agree. A rule that we built on such steps called 22 of 50 published cases of selective deposition rightly (44%), where always saying “no selectivity” gets 25."], "members": [{"member": "AcOH [acetic acid]", "r²SCAN+rVV10": -0.68, "rev-vdW-DF2": -0.54, "optB88-vdW": -0.79}]}, {"quantity": "the energy of the fastest reaction's top on the layer with one molecule missing, from the reactants, in eV"}]}